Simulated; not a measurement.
{"formula": "Cs3Ga3V4O16", "space_group": "P-1", "property": "band gap", "method": {"name": "HSE06, without phonons or spin–orbit coupling, but for the values that name the coupling", "program": "dft"}, "notes": ["HSE06's band edges were sought on its k-mesh, at points where the ground state's bands lie at or near their edges, and where its own levels pointed to a narrower gap. So a place that symmetry doesn't fix is usually taken from those bands, and is only rough.", "Coordinates of k are in the reciprocal axes of the conventional cell."], "values": {"band_gap_eV": 4.4, "gap_type": "indirect", "valence_top_at": "near k = (−0.24, 0.02, 0.34)", "conduction_bottom_at": "zone-boundary point k = (0, 0.5, −0.5)", "least_direct_gap_eV": 4.46, "least_direct_gap_at": "near k = (0.25, 0.38, −0.13)", "band_gap_with_spin_orbit_eV": 4.4}, "structure": {"cell": {"a": 5.042, "b": 7.418, "c": 11.678, "alpha": 102.65, "beta": 90.08, "gamma": 95.8}, "sites": [["Cs", "1a", 0, 0, 0], ["Cs", "2i", 0.1289, 0.7376, 0.4834], ["Ga", "1e", 0.5, 0.5, 0], ["Ga", "2i", 0.0074, 0.5524, 0.1313], ["V", "2i", 0.4741, 0.14, 0.7695], ["V", "2i", 0.488, 0.6761, 0.7632], ["O", "2i", 0.1797, 0.5541, 0.7477], ["O", "2i", 0.1971, 0.6214, 0.9956], ["O", "2i", 0.2081, 0.7619, 0.2366], ["O", "2i", 0.3005, 0.2894, 0.8733], ["O", "2i", 0.3159, 0.3974, 0.1344], ["O", "2i", 0.3398, 0.1067, 0.639], ["O", "2i", 0.375, 0.3576, 0.3642], ["O", "2i", 0.4657, 0.9221, 0.8143]], "relaxed_in": "r²SCAN", "starting_structure": "a guess, made by putting other elements into another crystal's structure, and relaxing or resizing it with learned potentials"}, "ground_state": {"method": "r²SCAN", "program": "dft", "energy_above_hull_meV_per_atom": 0, "band_gap_eV": 3.19, "magnetic_order": "none"}, "notes_on_the_results": {"notes": ["Spin–orbit coupling doesn't change the gap in r²SCAN on this structure, and so is taken not to change HSE06's."], "on_the_method": {"known_error": "In our tests on 35 oxides of early transition metals to which it gave over 4 eV, HSE06's gap was always wider than the measured one, mostly an edge of absorption, by 1.0 eV on average."}}, "run_times": {"this_property": ["HSE06 single point with band energies (26 atoms, 18 k-points, bands at 9 k-points): 59 s on 16 vCPUs (Intel Xeon).", "r²SCAN+SOC single point with band energies (26 atoms, 24 k-points, with a search for the band edges over many further k-points): 37 s on 16 vCPUs (Intel Xeon).", "Together these used 26 vCPU-minutes.", "Of these, the runs added for a study of the band edges with spin–orbit coupling (methods run: r²SCAN+SOC) used 9.9 vCPU-minutes.", "A calculation may also rest on runs that weren't added for it."]}}